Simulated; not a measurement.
{"material": "P-3m1 Mg₃Sb₂(0001) on Pnma Sb₂Se₃(100)", "family": "junctions of semiconductors and insulators", "design": {"substrate": "Sb2Se3", "film": "Mg3Sb2", "fit": 1}, "method": "One abrupt interface between two stoichiometric slabs in vacuum, at 0 K, with the film strained to the substrate. Indices are on the axes of each space group's standard setting. Each crystal was relaxed beforehand in r²SCAN+rVV10 in VASP. The learned potential PET-MAD ranked its faces and endings, and with D3 chose the arrangement, and but for magnetic metals and some other magnets set the film's thinning and inner displacements and each slab's far face, which DFT holds as they are. r²SCAN+rVV10 in our DFT code (PAW, 480 eV, dipole correction) relaxed up to 6 Å on each side of the interface, and the same atoms of each slab alone, for up to three pairs of endings. The values are those of the pair with the highest work of separation less the cost of its two cuts, which is the potential's less what the bare slabs gain in DFT. Band edges are those of the unstrained bulk crystals in HSE06, plus any spin–orbit shift from r²SCAN in VASP, lined up by the atoms' potentials in each slab's middle, and followed to the interface along any field there.", "check_against_measurements": {"summary": "The valence offsets were compared with published measurements on 103 pairs, whatever face was measured, and the conduction offsets on 40, many of them derived from measured gaps. They were 0.91 and 0.93 eV off (root mean square). Half of the valence offsets were within 0.38 eV, but 19 missed by over 1 eV, and the worst by 3.9 eV. Sorted afterwards, those with a face that is said to be made neutral by a partly filled plane, or with a warning of a field, did no better than predicting no change, and those with a gap of over 6 eV were about 1.2 eV off. The work and the dipole are unchecked. About a fifth of the library was added after this comparison: most of its magnets, ordered alloys and semimetals, every crystal of over 24 atoms, and those with Pr, Nd or a noble gas.", "properties": {"valence offset": {"bar": "missed, with a mean error in a change of 0.92 eV, against a bar of 0.35 and 1.76 for predicting no change", "least_change_taken_as_resolved": "0.95 eV"}, "conduction offset": {"bar": "missed, with a mean error in a change of 0.70 eV, against a bar of 0.35 and 1.42 for predicting no change", "least_change_taken_as_resolved": "0.95 eV"}}}, "warnings": ["Nothing tests how far the two crystals would react in time, or whether this interface could be grown. Other faces, endings or oxygen contents can give very different values."], "caution": "Some of these results are doubtful; see the notes after them.", "substrate": {"formula": "Sb2Se3", "space_group": "Pnma", "lattice_lengths_A": [11.993, 3.991, 11.636], "face": "(100)", "cells_in_the_ending": 1, "outer_planes_before_relaxing": "Se, SbSe at 0.9 Å, SbSe at 2.0 Å, SbSe at 3.0 Å", "on_the_relaxed_bare_face": "each element's outermost atom lies at a depth of 0.0 Å for Se and 0.9 Å for Sb", "hse06_gap_eV": 1.34, "r2scan_rvv10_gap_without_spin_orbit_coupling_eV": 1.12, "spin_orbit_coupling_included": true, "bare_ionisation_energy_eV": 5.47, "bare_electron_affinity_eV": 4.13}, "film": {"formula": "Mg3Sb2", "space_group": "P-3m1", "lattice_lengths_A": [4.559, 4.559, 7.203], "face": "(0001)", "cells_in_the_ending": 1, "outer_planes_before_relaxing": "Mg, Sb at 1.0 Å, Mg at 2.6 Å", "on_the_relaxed_bare_face": "each element's outermost atom lies at a depth of 0.0 Å for Mg and 0.8 Å for Sb", "note": "The lattice lengths are the unstrained crystal's, and the bare levels the strained film's.", "hse06_gap_eV": 0.52, "r2scan_rvv10_gap_without_spin_orbit_coupling_eV": 0.54, "spin_orbit_coupling_included": true, "bare_ionisation_energy_eV": 4.01, "bare_electron_affinity_eV": 3.49}, "fit": "5 cells of Mg₃Sb₂(0001) on 2 of Sb₂Se₃(100), with [1-100] along [010], in 92.9 Å² and 180 atoms; the film is strained by +2.1% and +1.1% in the plane and −0.8% along its normal", "values": {"valence_offset_eV": 0.84, "conduction_offset_eV": 0.02, "work_of_separation_J_per_m2": 0.52, "shortest_distance_across_A": 2.56, "interface_dipole_eV": -0.62, "alignment": "between types I and II, as the two conduction edges are nearly level"}, "standard_errors": {}, "definitions": {"valence_offset_eV": "The film's valence edge less the substrate's.", "conduction_offset_eV": "The film's conduction edge less the substrate's.", "work_of_separation_J_per_m2": "The energy to part the interface into two relaxed slabs, with the film still strained.", "shortest_distance_across_A": "The shortest distance between an atom of the substrate and one of the film.", "interface_dipole_eV": "How far joining raises the film's levels against the substrate's, from where a common vacuum level puts them."}, "search": ["the learned potential PET-MAD, with D3's dispersion, relaxed 32 placings, and has a work of separation of 0.57 J/m² for this one", "Sb₂Se₃ ends, before relaxing and in one cell of its face, in Se, SbSe at 0.9 Å, SbSe at 2.0 Å, SbSe at 3.0 Å", "Mg₃Sb₂ ends, before relaxing and in one cell of its face, in Mg, Sb at 1.0 Å, Mg at 2.6 Å"], "other_endings": [], "bonding": "shortest distance across 2.56 Å (Mg–Se, the film's atom first); contacts within 1.17 times their covalent radii and 0.7 Å of both atoms' shortest: Mg–Se 4.3 per nm² at 2.56–2.82 Å, Sb–Sb 1.1 per nm² at 2.92 Å", "structure": {"cell_A": [[-7.983, 0.0, 0.0], [-3.991, -11.636, 0.0], [0.0, 0.0, 64.8]], "symbols": "Se Sb Se Se Sb Sb Se Se Sb Se Se Sb Se Se Sb Sb Se Se Sb Se Se Sb Se Se Sb Sb Se Se Sb Se Se Sb Se Se Sb Sb Se Se Sb Se Se Sb Se Se Sb Sb Se Se Sb Se Se Sb Se Se Sb Sb Se Se Sb Se Se Sb Se Se Sb Sb Se Se Sb Se Se Sb Se Se Sb Sb Se Se Sb Se Mg Sb Mg Sb Mg Mg Sb Mg Sb Mg Mg Sb Mg Sb Mg Mg Sb Mg Sb Mg Mg Sb Mg Sb Mg Mg Sb Mg Sb Mg Mg Sb Mg Sb Mg Mg Sb Mg Sb Mg Mg Sb Mg Sb Mg Mg Sb Mg Sb Mg Mg Sb Mg Sb Mg Mg Sb Mg Sb Mg Mg Sb Mg Sb Mg Mg Sb Mg Sb Mg Mg Sb Mg Sb Mg Mg Sb Mg Sb Mg Mg Sb Mg Sb Mg Mg Sb Mg Sb Mg Mg Sb Mg Sb Mg Mg Sb Mg Sb Mg", "substrate_atoms": 80, "positions_from_the_learned_potential_A": [[-6.99, -9.42, 6.57], [-5.0, -11.11, 7.44], [-5.0, -6.36, 7.39], [-6.99, -1.55, 8.56], [-6.99, -7.59, 8.63], [-4.99, -3.76, 9.55], [-4.99, -10.14, 9.82], [-6.99, -5.22, 10.65], [-6.99, -0.42, 10.89], [-4.99, -2.25, 11.72], [-6.99, -8.07, 12.67], [-4.99, -6.26, 13.45], [-4.99, -11.0, 13.66], [-6.99, -4.33, 14.55], [-6.99, -9.64, 14.83], [-4.99, -2.0, 15.55], [-4.99, -7.3, 15.83], [-6.99, -0.63, 16.72], [-6.99, -5.38, 16.94], [-4.99, -3.57, 17.72], [-6.99, -9.39, 18.67], [-4.99, -11.2, 19.45], [-4.99, -6.45, 19.66], [-6.99, -1.49, 20.55], [-6.99, -7.81, 20.83], [-4.99, -3.82, 21.55], [-4.99, -10.15, 21.83], [-6.99, -5.18, 22.72], [-6.99, -0.44, 22.93], [-4.99, -2.25, 23.71], [-6.88, -8.08, 24.68], [-4.85, -6.44, 25.35], [-4.88, -11.06, 25.76], [-6.91, -4.13, 26.57], [-6.84, -9.69, 26.84], [-4.86, -1.52, 27.61], [-4.92, -7.38, 27.83], [-7.01, -0.7, 28.87], [-6.81, -5.27, 30.25], [-4.82, -3.7, 29.61], [-10.98, -9.42, 6.57], [-8.99, -11.11, 7.44], [-8.99, -6.36, 7.39], [-2.99, -1.55, 8.56], [-3.0, -7.59, 8.63], [-8.99, -3.76, 9.55], [-8.98, -10.14, 9.82], [-3.0, -5.22, 10.65], [-3.0, -0.42, 10.89], [-1.0, -2.25, 11.72], [-2.99, -8.07, 12.67], [-8.98, -6.26, 13.45], [-8.98, -11.0, 13.66], [-2.99, -4.33, 14.55], [-10.98, -9.64, 14.83], [-1.0, -2.0, 15.55], [-8.98, -7.3, 15.83], [-2.99, -0.63, 16.72], [-2.99, -5.38, 16.94], [-8.98, -3.57, 17.72], [-10.98, -9.39, 18.67], [-8.98, -11.2, 19.45], [-8.98, -6.45, 19.66], [-2.99, -1.49, 20.55], [-2.99, -7.81, 20.83], [-8.98, -3.82, 21.55], [-8.98, -10.15, 21.83], [-2.99, -5.18, 22.72], [-2.99, -0.44, 22.93], [-1.0, -2.25, 23.71], [-2.87, -8.06, 24.66], [-8.73, -5.96, 25.61], [-8.9, -11.02, 25.74], [-2.87, -4.4, 26.6], [-10.95, -9.46, 26.87], [-8.65, -2.42, 27.45], [-8.83, -7.35, 27.84], [-3.02, -0.35, 28.97], [-2.9, -5.8, 28.81], [-8.9, -3.67, 29.83], [-1.8, -2.08, 58.23], [-7.11, -11.39, 57.59], [-4.46, -11.39, 55.86], [-1.82, -2.08, 54.29], [-7.13, -11.39, 53.32], [-1.82, -2.08, 51.38], [-7.13, -11.39, 50.41], [-4.48, -11.39, 48.78], [-1.82, -2.08, 47.15], [-7.13, -11.39, 46.18], [-1.82, -2.08, 44.24], [-7.13, -11.39, 43.26], [-4.48, -11.39, 41.64], [-1.82, -2.08, 40.01], [-7.13, -11.39, 39.03], [-1.82, -2.08, 37.1], [-7.1, -11.41, 36.22], [-4.59, -11.59, 34.54], [-2.29, -1.61, 32.85], [-7.69, -11.23, 31.34], [-5.79, -4.41, 58.23], [-7.11, -2.08, 57.59], [-4.46, -2.08, 55.86], [-5.81, -4.41, 54.29], [-7.13, -2.08, 53.32], [-5.82, -4.4, 51.38], [-7.13, -2.08, 50.41], [-4.48, -2.08, 48.78], [-5.81, -4.4, 47.15], [-7.13, -2.08, 46.18], [-5.82, -4.4, 44.24], [-7.13, -2.08, 43.26], [-4.48, -2.08, 41.64], [-5.81, -4.4, 40.01], [-7.13, -2.08, 39.03], [-5.82, -4.4, 37.1], [-7.12, -2.09, 36.1], [-4.8, -1.48, 34.31], [-6.55, -4.1, 32.93], [-7.69, -1.77, 31.36], [-5.79, -9.06, 58.23], [-7.11, -6.74, 57.59], [-4.46, -6.73, 55.86], [-5.81, -9.06, 54.29], [-7.13, -6.73, 53.32], [-5.82, -9.06, 51.38], [-7.13, -6.73, 50.41], [-4.48, -6.73, 48.78], [-5.81, -9.06, 47.15], [-7.13, -6.73, 46.18], [-5.82, -9.06, 44.24], [-7.13, -6.73, 43.26], [-4.48, -6.73, 41.64], [-5.81, -9.06, 40.01], [-7.13, -6.73, 39.03], [-5.82, -9.06, 37.1], [-7.08, -6.76, 36.13], [-4.7, -6.04, 34.4], [-6.45, -8.98, 32.52], [-7.82, -6.7, 33.28], [-9.78, -6.73, 58.23], [-3.11, -4.41, 57.59], [-8.45, -4.4, 55.86], [-9.8, -6.73, 54.29], [-3.14, -4.41, 53.32], [-9.81, -6.73, 51.38], [-3.14, -4.4, 50.41], [-8.47, -4.4, 48.78], [-9.8, -6.73, 47.15], [-3.14, -4.41, 46.18], [-9.81, -6.73, 44.24], [-3.14, -4.4, 43.26], [-8.47, -4.4, 41.64], [-9.8, -6.73, 40.01], [-3.14, -4.41, 39.03], [-9.81, -6.73, 37.1], [-3.13, -4.4, 36.21], [-9.24, -3.94, 34.09], [-2.53, -6.31, 32.5], [-3.7, -3.83, 31.91], [-9.78, -11.39, 58.23], [-3.11, -9.06, 57.59], [-8.45, -9.06, 55.86], [-9.8, -11.39, 54.29], [-3.14, -9.06, 53.32], [-9.81, -11.39, 51.38], [-3.14, -9.06, 50.41], [-8.47, -9.06, 48.78], [-9.8, -11.39, 47.15], [-3.14, -9.06, 46.18], [-9.81, -11.39, 44.24], [-3.14, -9.06, 43.26], [-8.47, -9.06, 41.64], [-9.8, -11.39, 40.01], [-3.14, -9.06, 39.03], [-9.81, -11.39, 37.1], [-11.09, -9.08, 36.05], [-8.5, -9.69, 34.39], [-10.27, -11.26, 32.64], [-3.68, -8.83, 33.0]], "relaxed_positions_A": [[-6.99, -9.42, 6.57], [-5.0, -11.11, 7.44], [-5.0, -6.36, 7.39], [-6.99, -1.55, 8.56], [-6.99, -7.59, 8.63], [-4.99, -3.76, 9.55], [-4.99, -10.14, 9.82], [-6.99, -5.22, 10.65], [-6.99, -0.42, 10.89], [-4.99, -2.25, 11.72], [-6.99, -8.07, 12.67], [-4.99, -6.26, 13.45], [-4.99, -11.0, 13.66], [-6.99, -4.33, 14.55], [-6.99, -9.64, 14.83], [-4.99, -2.0, 15.55], [-4.99, -7.3, 15.83], [-6.99, -0.63, 16.72], [-6.99, -5.38, 16.94], [-4.99, -3.57, 17.72], [-6.99, -9.39, 18.67], [-4.99, -11.2, 19.45], [-4.99, -6.45, 19.66], [-6.99, -1.49, 20.55], [-6.99, -7.81, 20.83], [-4.99, -3.82, 21.55], [-4.99, -10.15, 21.83], [-6.99, -5.18, 22.72], [-6.99, -0.44, 22.93], [-4.99, -2.25, 23.71], [-6.87, -8.11, 24.67], [-4.83, -6.47, 25.37], [-4.86, -11.07, 25.76], [-6.91, -4.14, 26.56], [-6.84, -9.7, 26.83], [-4.87, -1.54, 27.62], [-4.92, -7.41, 27.83], [-7.03, -0.73, 28.86], [-6.81, -5.32, 30.27], [-4.81, -3.72, 29.62], [-10.98, -9.42, 6.57], [-8.99, -11.11, 7.44], [-8.99, -6.36, 7.39], [-2.99, -1.55, 8.56], [-3.0, -7.59, 8.63], [-8.99, -3.76, 9.55], [-8.98, -10.14, 9.82], [-3.0, -5.22, 10.65], [-3.0, -0.42, 10.89], [-1.0, -2.25, 11.72], [-2.99, -8.07, 12.67], [-8.98, -6.26, 13.45], [-8.98, -11.0, 13.66], [-2.99, -4.33, 14.55], [-10.98, -9.64, 14.83], [-1.0, -2.0, 15.55], [-8.98, -7.3, 15.83], [-2.99, -0.63, 16.72], [-2.99, -5.38, 16.94], [-8.98, -3.57, 17.72], [-10.98, -9.39, 18.67], [-8.98, -11.2, 19.45], [-8.98, -6.45, 19.66], [-2.99, -1.49, 20.55], [-2.99, -7.81, 20.83], [-8.98, -3.82, 21.55], [-8.98, -10.15, 21.83], [-2.99, -5.18, 22.72], [-2.99, -0.44, 22.93], [-1.0, -2.25, 23.71], [-2.85, -8.09, 24.66], [-8.74, -5.96, 25.62], [-8.91, -11.03, 25.72], [-2.87, -4.42, 26.58], [-10.93, -9.5, 26.87], [-8.68, -2.46, 27.47], [-8.8, -7.34, 27.85], [-3.03, -0.36, 28.96], [-2.88, -5.79, 28.84], [-8.89, -3.69, 29.86], [-1.8, -2.06, 58.24], [-7.1, -11.37, 57.61], [-4.46, -11.37, 55.87], [-1.82, -2.06, 54.31], [-7.13, -11.37, 53.33], [-1.82, -2.06, 51.4], [-7.13, -11.37, 50.42], [-4.48, -11.36, 48.79], [-1.82, -2.06, 47.17], [-7.13, -11.37, 46.19], [-1.82, -2.06, 44.26], [-7.13, -11.37, 43.28], [-4.48, -11.36, 41.65], [-1.82, -2.06, 40.02], [-7.13, -11.37, 39.05], [-1.82, -2.06, 37.11], [-7.11, -11.39, 36.22], [-4.58, -11.61, 34.54], [-2.3, -1.59, 32.82], [-7.68, -11.19, 31.35], [-5.79, -4.39, 58.24], [-7.1, -2.06, 57.61], [-4.46, -2.06, 55.87], [-5.81, -4.38, 54.31], [-7.13, -2.06, 53.33], [-5.81, -4.38, 51.4], [-7.13, -2.06, 50.42], [-4.48, -2.06, 48.79], [-5.81, -4.38, 47.17], [-7.13, -2.06, 46.19], [-5.81, -4.38, 44.26], [-7.13, -2.06, 43.28], [-4.48, -2.06, 41.65], [-5.81, -4.38, 40.02], [-7.13, -2.06, 39.05], [-5.81, -4.38, 37.11], [-7.12, -2.07, 36.11], [-4.82, -1.42, 34.32], [-6.56, -4.09, 32.91], [-7.71, -1.76, 31.39], [-5.79, -9.04, 58.24], [-7.1, -6.72, 57.61], [-4.46, -6.71, 55.87], [-5.81, -9.04, 54.31], [-7.13, -6.71, 53.33], [-5.81, -9.04, 51.4], [-7.13, -6.71, 50.42], [-4.48, -6.71, 48.79], [-5.81, -9.04, 47.17], [-7.13, -6.71, 46.19], [-5.81, -9.04, 44.26], [-7.13, -6.71, 43.28], [-4.48, -6.71, 41.65], [-5.81, -9.04, 40.02], [-7.13, -6.71, 39.05], [-5.81, -9.04, 37.11], [-7.08, -6.74, 36.15], [-4.71, -6.04, 34.41], [-6.47, -8.88, 32.43], [-7.85, -6.67, 33.33], [-9.78, -6.71, 58.24], [-3.11, -4.39, 57.61], [-8.45, -4.38, 55.87], [-9.8, -6.71, 54.31], [-3.14, -4.38, 53.33], [-9.81, -6.71, 51.4], [-3.14, -4.38, 50.42], [-8.47, -4.38, 48.79], [-9.8, -6.71, 47.17], [-3.14, -4.38, 46.19], [-9.81, -6.71, 44.26], [-3.14, -4.38, 43.28], [-8.47, -4.38, 41.65], [-9.8, -6.71, 40.02], [-3.14, -4.38, 39.05], [-9.81, -6.71, 37.11], [-3.14, -4.38, 36.21], [-9.24, -3.9, 34.1], [-2.54, -6.29, 32.47], [-3.73, -3.8, 31.94], [-9.78, -11.37, 58.24], [-3.11, -9.04, 57.61], [-8.45, -9.04, 55.87], [-9.8, -11.37, 54.31], [-3.14, -9.04, 53.33], [-9.81, -11.36, 51.4], [-3.14, -9.04, 50.42], [-8.47, -9.04, 48.79], [-9.8, -11.36, 47.17], [-3.14, -9.04, 46.19], [-9.81, -11.36, 44.26], [-3.14, -9.04, 43.28], [-8.47, -9.04, 41.65], [-9.8, -11.36, 40.02], [-3.14, -9.04, 39.05], [-9.81, -11.36, 37.11], [-11.09, -9.06, 36.05], [-8.49, -9.68, 34.37], [-10.27, -11.23, 32.59], [-3.7, -8.82, 32.99]], "largest_force_eV_per_A": 0.047}, "notes_on_the_results": {"warnings": ["The joined cell has rearranged, moving an atom of Sb in Sb₂Se₃ by 1.4 Å and an atom of Mg in Mg₃Sb₂ by 1.6 Å, and another search could end elsewhere.", "The crystals have begun to react or mix, and the values include that. These atoms have lost at least half of their shortest bonds to their own crystal, and are bonded to the other: 1 Sb of Sb₂Se₃ (from Se to Sb)."]}, "run_times": ["structure search with the learned potential PET-MAD and D3 (180 atoms): 460 s on 16 vCPUs (AMD EPYC).", "r²SCAN+rVV10 potentials and edges of a bulk crystal in our DFT code, 2 runs (5 to 20 atoms): 9 to 27 s each on 16 vCPUs (AMD EPYC).", "HSE06 band edges of a bulk crystal in our DFT code, 2 runs (5 to 20 atoms): 8 to 43 s each on 16 vCPUs (AMD EPYC).", "r²SCAN+rVV10 relaxation of a slab in our DFT code, 3 runs (80 to 180 atoms): 77 to 564 s each on 16 vCPUs (AMD EPYC).", "r²SCAN+rVV10 single point of a slab in our DFT code, 3 runs (80 to 180 atoms): 65 to 542 s each on 16 vCPUs (AMD EPYC, Intel Xeon)."]}